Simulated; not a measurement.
{"formula": "LaGa5", "space_group": "I4/mmm", "property": "Bader charges", "method": {"name": "r²SCAN, with Bader's analysis of the density", "program": "our DFT code", "known_error": "In our tests on over 100 crystals, our DFT code's and VASP's mean charges of an element differed by 0.01 e in the median, and by about 0.3 e at most, in perchlorates, where our DFT code's match a calculation with all the electrons."}, "notes": ["Sites are numbered by element in the order of the structure's list, and are given only where an element's atoms differ by 0.05 e or more.", "A Bader charge is not an oxidation state: in a salt it's usually smaller, and in an alloy it also counts how the atoms share the space.", "Our own script averages the atoms' charges, and gives any maximum of the density on a bond between two like atoms of a non-metal or metalloid to those atoms.", "Electrons between the atoms, as in an electride, count as an atom's unless the density has a maximum there."], "values": {"mean_charges_e": {"La": 1.4, "Ga": -0.28}, "charges_of_unlike_sites_e": {"Ga1": -0.24, "Ga2": -0.45, "Ga3": -0.46, "Ga4": -0.13}, "mean_basin_volumes_Å3": {"La": 23.3, "Ga": 19.8}}, "structure": {"cell": {"a": 4.355, "c": 25.803}, "sites": [["La", "4e", 0, 0, 0.147], ["Ga", "4d", 0, 0.5, 0.25], ["Ga", "4e", 0, 0, 0.3044], ["Ga", "4e", 0, 0, 0.4001], ["Ga", "8g", 0, 0.5, 0.0473]], "relaxed_in": "r²SCAN", "starting_structure": "a guess, made by putting other elements into another crystal's structure, and relaxing or resizing it with learned potentials"}, "ground_state": {"method": "r²SCAN", "program": "our DFT code", "energy_above_hull_meV_per_atom": 11, "magnetic_order": "none"}, "run_times": {"this_property": ["Our DFT code, r²SCAN single point with Bader charges (12 atoms, 400 k-points): 34 s on 4 vCPUs (AMD EPYC)."]}}